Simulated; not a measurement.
{"reaction": "Mo(CH2CHCH2)Cp(CO)2 + AlH3 → MoH(CH2CHCH2)(CO)2 + AlH2Cp", "what": "Exchange of ligands in the gas: Cp on Mo changes places with H on the Al of AlH3.", "abbreviations": {"Cp": "cyclopentadienyl, C5H5", "CH2CHCH2": "allyl"}, "about": "One reaction of two uncharged molecules in the gas. The first is a precursor for atomic layer or chemical vapour deposition, a fragment of one or the product of its earlier exchanges, and the other a co-reactant, etchant, by-product or radical that it may meet. Such reactions run where doses overlap, and are only analogues of those on a surface. The reaction was listed by rule, so the same pair may react faster in another way, and its molecules may never have been made. Each is taken as a monomer, though some, such as BH3 and many of Al's, dimerise. Formulas show which atoms are joined, and no multiple bonds.", "method": {"program": "PySCF 2.15.1, in Gaussian basis sets with density fitting. Elements beyond Kr have scalar-relativistic core potentials, and lighter ones no relativity.", "search": "The learned potential OrbMol-v2 searched each molecule's shapes, conformers and spins. It sought the path from random guesses with the bonds half made, and by drawing the free molecules together, and followed each saddle down on both sides. Isomers of one complex are taken to interconvert freely.", "structures": "The lowest few forms of each molecule and the lowest path's saddles were relaxed in ωB97X-D3(BJ), in def2-TZVP with def2-SVP on C and H. So were that path's intermediates, and the reactants' complex and the deepest one where the potential binds them by over 34 kJ/mol, in one whole spin. That functional also gave the harmonic vibrations (by finite differences), the dipoles, the Mayer bond orders and the Hirshfeld charges, whose free atoms are spherical, spin-restricted Hartree–Fock ones.", "energies": "Single points on those structures in def2-TZVPD, with no counterpoise correction. ωB97M-V is the main method, and each molecule has the spin that is lowest in it. Open shells are unrestricted, and so is a singlet saddle, pair's complex or molecule with a partly filled d shell, where ωB97X-D3(BJ) finds that lower. Those states were tested for stability only in that functional, from which the others start. The d⁰ molecules of Cr, Ru and Os were tested too, unless a doubt says otherwise, but are taken as open shells only where all four functionals prefer that by 8 kJ/mol or more, since exact exchange favours it. Other singlet molecules are restricted and untested. r²SCAN has no exact exchange, and usually puts barriers too low. Spin–orbit coupling is left out, but for the levels of free O, OH and halogen atoms, which are from separate first-order PBE0 runs in our DFT code.", "thermal_terms": "Ideal gases at 1 bar, of rigid rotors with unscaled harmonic vibrations, each in one conformer. The entropy of modes under about 100 cm⁻¹ is damped by Grimme's formula. All the methods share these terms.", "rates": "Transition-state theory from the free reactants over each saddle, with Eckart's tunnelling. That is in series with their meeting, as hard spheres 5 Å across, and with the products' parting, by detailed balance with such a meeting (or for a single product, with its falling apart at kT/h). They're forward rates, in the limit of high pressure, with any complex in a steady state. An error of 10 kJ/mol changes one eightfold at 300 °C. The shared entropies' error can be tenfold too, and isn't in the spread."}, "known_errors": ["Against measurements on small molecules, ωB97M-V missed three of our five marks. Its reaction enthalpies are off by 7 kJ/mol on average (8%) in 27 cases with no transition metal, which passed, and by 20 (24%) in 14 with one, which missed. Its 16 rates of abstraction are off threefold on average, which passed. Its 12 other rates are off twentyfold, and their changes between like cases by 106%, which missed. The worst are its only two of transition metals: Ti(NMe2)4 with NH3 is ten million times too slow, for no known reason, and Fe(CO)4 with H2, which changes spin, 20,000 times too fast. Its 20 activation energies are off by 7 kJ/mol (42%), which missed. In that order CCSD(T), which lacks that Ti case, is off by 6%, 16%, elevenfold, eightfold and 21%. Four more cases have no calculated rate. Nearly all the rates are of silanes and germanes, and none is of Mo, W, Ru, Rh or Ir, nor of an exchange between centres, a silylation, an addition to an oxo or a transfer of O.", "In 47 random cases with a rate, most of them small, a separate search from other random starts gave one over ten times higher in 1 (2%), by 300,000 times, and over ten times lower in 2.", "DFT refines only the potential's lowest saddle for a stage, unless that fails. "], "molecules": {"Mo(CH2CHCH2)Cp(CO)2": {"spin": "singlet", "reacting_bonds": ["Mo–C 2.29 Å, order 0.44; summed over that group's 5 donor atoms, 1.94"], "charges_e": ["Mo +0.38"], "dipole_D": 3.95, "symmetry_number": 1}, "AlH3": {"spin": "singlet", "reacting_bonds": ["Al–H 1.59 Å, order 0.95"], "charges_e": ["Al +0.49"], "dipole_D": 0.0, "symmetry_number": 6}, "MoH(CH2CHCH2)(CO)2": {"spin": "singlet", "reacting_bonds": ["Mo–H 1.75 Å, order 0.87"], "charges_e": ["Mo +0.45"], "dipole_D": 4.29, "symmetry_number": 1}, "AlH2Cp": {"spin": "singlet", "reacting_bonds": ["Al–C 2.23 Å, order 0.35; summed over that group's 5 donor atoms, 1.88"], "charges_e": ["Al +0.40"], "dipole_D": 1.88, "symmetry_number": 1}}, "reaction_enthalpy_at_298_K_kJ_mol": {"ωB97M-V": 204.8, "PW6B95-D3(BJ)": 197.3, "PBE0-D3(BJ)": 195.1, "r²SCAN-D4": 189.3, "range": "15.5 kJ/mol, 8% of their mean size", "signs": "agree"}, "of_which_zero_point_kJ_mol": -2.3, "reaction_entropy_at_298_K_J_mol_K": 60.3, "ωB97M-V_reaction_free_energy_at_1_bar_kJ_mol": {"100 °C": 182.2, "200 °C": 175.8, "300 °C": 169.4, "400 °C": 162.9}, "paths": [{"whole_spin": "singlet", "tries": 80, "path": "The lowest found. A lower one may exist.", "stages": [{"saddle_between": "the reactants' complex and an intermediate with both the old and the new bonds, by descents on the potential, whose saddle is like this one", "imaginary_mode_cm-1": "236i", "enthalpy_over_the_free_reactants_at_298_K_kJ_mol": {"ωB97M-V": 55.9, "PW6B95-D3(BJ)": 41.5, "PBE0-D3(BJ)": 44.5, "r²SCAN-D4": 41.5, "range": "14.4 kJ/mol, 31% of their mean size", "signs": "agree"}, "of_which_zero_point_kJ_mol": 8.4, "entropy_at_298_K_J_mol_K": -159.4, "parting": ["Mo–C 2.36 Å, order 0.34; summed over that group's 5 donor atoms, 1.35", "Al–H 1.59 Å, order 0.74"], "forming": ["Mo–H 2.32 Å, order 0.18", "Al–C 2.32 Å, order 0.33; summed over that group's 5 donor atoms, 0.42"], "other_bonds_between_the_two": ["Mo–Al 3.09 Å, order 0.17"], "charge_on_the_first_reactants_atoms_e": 0.2, "structure_Å": "Mo 0.00 0.00 0.00; C -1.33 1.89 -0.36; H -1.11 2.32 -1.35; H -2.39 1.82 -0.10; C -0.38 2.06 0.67; H -0.68 2.05 1.72; C 0.99 2.01 0.30; H 1.75 2.01 1.10; H 1.32 2.50 -0.62; C 0.08 -1.55 2.41; H -0.44 -1.37 3.35; C 1.29 -0.93 1.99; H 1.88 -0.24 2.59; C 1.67 -1.50 0.74; H 2.62 -1.34 0.23; C 0.61 -2.31 0.29; H 0.61 -2.93 -0.61; C -0.37 -2.38 1.36; H -1.10 -3.19 1.45; C -1.16 -0.19 -1.57; O -1.80 -0.31 -2.52; C 1.29 0.21 -1.40; O 2.06 0.33 -2.26; Al -2.45 -1.35 1.31; H -2.93 -1.87 2.74; H -1.89 0.14 1.33; H -3.15 -1.91 0.00"}, {"no_barrier": "On the potential the free products can fall together into an intermediate with both the old and the new bonds with no barrier. ωB97X-D3(BJ) single points at 24 places on that approach, from +7 to -229 kJ/mol over those molecules in their lowest spins, show none over 4 kJ/mol, though one between two of them wouldn't show, and that functional and basis tend to bind more than ωB97M-V does."}], "lowest_complexes_found": [{"what": "the reactants' complex", "enthalpy_over_the_free_reactants_at_298_K_kJ_mol": {"ωB97M-V": -57.0, "PW6B95-D3(BJ)": -59.5, "PBE0-D3(BJ)": -61.5, "r²SCAN-D4": -67.3, "range": "10.3 kJ/mol, 17% of their mean size", "signs": "agree"}, "entropy_at_298_K_J_mol_K": -132.9, "parting": ["Mo–C 2.29 Å, order 0.45; summed over that group's 5 donor atoms, 2.00", "Al–H 1.60 Å, order 0.94"], "forming": ["Mo–H 4.23 Å, order 0.00", "Al–C 4.00 Å, order 0.00"], "other_bonds_between_the_two": ["O–Al 2.03 Å, order 0.40"], "charge_on_the_first_reactants_atoms_e": 0.28}, {"what": "an intermediate with both the old and the new bonds", "enthalpy_over_the_free_reactants_at_298_K_kJ_mol": {"ωB97M-V": -25.3, "PW6B95-D3(BJ)": -34.7, "PBE0-D3(BJ)": -39.8, "r²SCAN-D4": -42.8, "range": "17.5 kJ/mol, 49% of their mean size", "signs": "agree"}, "entropy_at_298_K_J_mol_K": -153.6, "parting": ["Mo–C 2.65 Å, order 0.26; summed over that group's 5 donor atoms, 0.48", "Al–H 1.71 Å, order 0.52"], "forming": ["Mo–H 1.85 Å, order 0.44", "Al–C 2.04 Å, order 0.70; summed over that group's 5 donor atoms, 1.05"], "other_bonds_between_the_two": ["Mo–Al 2.58 Å, order 0.51", "Mo–H 1.92 Å, order 0.35"], "charge_on_the_first_reactants_atoms_e": 0.01}]}], "rates": {"°C": [100, 200, 300, 400], "log10_rate_constant_cm3_per_molecule_and_s": {"ωB97M-V": [-35.1, -28.9, -24.9, -22.1], "PW6B95-D3(BJ)": [-34.0, -28.1, -24.2, -21.5], "PBE0-D3(BJ)": [-33.7, -27.8, -24.0, -21.3], "r²SCAN-D4": [-32.9, -27.2, -23.5, -20.9], "range": [2.2, 1.7, 1.4, 1.2]}, "ωB97M-V_log10_chance_per_collision": [-25.7, -19.6, -15.6, -12.8], "ωB97M-V_limited_at_300_°C_by": "the products' parting, so this is only a ceiling, and the need to line up can make the real rate far lower", "ωB97M-V_tunnelling_factor_at_the_highest_saddle": [1.0, 1.0, 1.0, 1.0]}, "run_times": ["search over shapes, conformers and spins, with the learned potential OrbMol-v2, 4 runs (4 to 23 atoms): 13 to 249 s each on 4 vCPUs (AMD EPYC, Intel Xeon).", "ωB97X-D3(BJ) relaxations and vibrations, and single points in four functionals, in PySCF (23 atoms): 2,942 s on 8 vCPUs (Intel Xeon).", "ωB97X-D3(BJ) relaxations and vibrations, and single points in four functionals, in PySCF, 2 runs (4 to 13 atoms): 15 to 369 s each on 4 vCPUs (AMD EPYC, Intel Xeon).", "ωB97X-D3(BJ) relaxations and vibrations, and single points in four functionals, in PySCF (14 atoms): 1,766 s on 16 vCPUs (AMD EPYC).", "search for a reaction's path, with the learned potential OrbMol-v2 (27 atoms): 1,440 s on 16 vCPUs (AMD EPYC).", "ωB97X-D3(BJ) saddle search and vibrations, and single points in four functionals, in PySCF (27 atoms): 2,956 s on 16 vCPUs (AMD EPYC).", "ωB97X-D3(BJ) single points along a path, in PySCF (27 atoms): 1,617 s on 16 vCPUs (AMD EPYC).", "ωB97X-D3(BJ) relaxation of a complex, its vibrations, and single points in four functionals, in PySCF, 2 runs (27 atoms): 3,501 to 4,534 s each on 16 vCPUs (AMD EPYC)."]}